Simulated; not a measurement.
{"formula": "Lu15ZrO24", "space_group": "C2", "property": "orbital make-up of the electronic states", "method": {"name": "r²SCAN, with Löwdin's projections of the states", "program": "our DFT code", "known_error": "In our tests on 61 crystals, our DFT code and VASP agreed within 0.05 eV on a centre and 1 point on a share nine times in ten, but another choice of orbitals often changes a share by 10 to 60% of itself, and typically moves a centre by 0.1 eV, or by 0.3 for an early metal's d and 0.7 for a metal's p."}, "notes": ["Our DFT code projects the states on free atoms' orbitals, made orthogonal by Löwdin's method, and our own script averages over energy, so counts and shares are approximate.", "A shell's centre is the mean energy of the middle 80% of its filled states, over all its element's atoms, and its marks are the means around their 10% and 90% points. Its count includes its share of the bonds, so a formally empty shell has one too.", "What a shell has below the lowest energy that is counted, as in the 2s bands of N, O and F, is left out, so its count can be short.", "Energies are from the Fermi level, and states are counted down to −12 eV. A shell may have gaps between its marks, so its centre is a mean and needn't be a level. Weight in a distant band can pull a mark far out, and the centre too.", "Densities of states are of both spins, and are converged to about 5%, except beside narrow peaks and in dips. Those at the Fermi level are averaged over about 0.1 eV, so beside a steep edge they take in its tail.", "The rest of the states lies in shells that aren't named, such as most elements' outer s, or in no orbital, as between the atoms. Most metals' empty p shells aren't projected on, so their neighbours' counts and shares take in part of that weight.", "The d shell of Lu is wide enough to take in part of the neighbours' states, so its weight in the filled states and at the Fermi level can be too high.", "r²SCAN puts Lu's filled 4f levels too high, so their centre is too shallow.", "These states are calculated without spin–orbit coupling, which would split Lu 4f."], "structure": {"cell": {"a": 14.604, "b": 10.359, "c": 10.33, "beta": 134.75}, "sites": [["Lu", "2a", 0, 0, 0], ["Lu", "2a", 0, 0.498, 0], ["Lu", "2b", 0, 0.4358, 0.5], ["Lu", "4c", 0.0308, 0.2155, 0.2829], ["Lu", "4c", 0.0311, 0.7176, 0.7809], ["Lu", "4c", 0.2493, 0.2166, 0.2505], ["Lu", "4c", 0.2489, 0.4664, 0.4666], ["Lu", "4c", 0.2512, 0.2185, 0.7536], ["Lu", "4c", 0.2509, 0.4696, 0.9703], ["Zr", "2b", 0, 0.9371, 0.5], ["O", "4c", 0.1078, 0.0836, 0.519], ["O", "4c", 0.1081, 0.3463, 0.2075], ["O", "4c", 0.1093, 0.5885, 0.7071], ["O", "4c", 0.1082, 0.8478, 0.008], ["O", "4c", 0.1164, 0.8184, 0.4794], ["O", "4c", 0.1207, 0.1213, 0.9813], ["O", "4c", 0.121, 0.3175, 0.7638], ["O", "4c", 0.1219, 0.6202, 0.265], ["O", "4c", 0.1485, 0.8632, 0.7721], ["O", "4c", 0.1498, 0.5767, 0.0199], ["O", "4c", 0.1519, 0.0756, 0.2842], ["O", "4c", 0.1522, 0.3563, 0.5225]], "relaxed_in": "r²SCAN", "starting_structure": "a guess, made by putting other elements into another crystal's structure, and relaxing or resizing it with learned potentials"}, "values": {"filled_shells": {"Lu 5d": {"electrons_per_atom": 1.2, "centre_eV": -7.32, "lower_mark_eV": -8.4, "upper_mark_eV": -5.7}, "Lu 4f": {"electrons_per_atom": 14.0, "centre_eV": -6.34, "lower_mark_eV": -6.9, "upper_mark_eV": -5.8}, "Zr 4d": {"electrons_per_atom": 1.9, "centre_eV": -7.63, "lower_mark_eV": -8.6, "upper_mark_eV": -2.9}, "O 2p": {"electrons_per_atom": 4.9, "centre_eV": -6.84, "lower_mark_eV": -8.2, "upper_mark_eV": -5.2}}, "states_at_the_fermi_level_per_eV_per_atom": null, "mean_states_per_eV_per_atom_in_ranges_from_the_fermi_level": {"−1.5 to 0 eV": 0.017, "−0.3 to 0 eV": 0.064, "0 to 0.3 eV": 0.42, "0 to 1.5 eV": 0.38}, "shares_at_the_fermi_level_percent": {"Zr 4d": 34, "Lu 5d": 33, "O 2p": 13, "the rest": 19}, "states_at_the_fermi_level_per_eV_per_atom_of_its_element": null}, "ground_state": {"method": "r²SCAN", "program": "our DFT code", "energy_above_hull_meV_per_atom": 31, "magnetic_order": "none"}, "notes_on_the_results": {"notes": ["No value is given for the states at the Fermi level, since the states vary too steeply with energy there for an average to describe them.", "Within 1.5 eV of the Fermi level the density of states, per eV and atom and averaged over about 0.1 eV, is highest (0.52) at +1.15 eV. Unaveraged, it is under 0.002, as in a gap or a very light band, from about −4.68 to −0.63 eV.", "The remaining notes are on the crystal's structure and ground state.", "The ground state's Fermi level lies about 0.7 eV above a gap of about 4.0 eV, with 1 electron between them for every 40 atoms."]}, "run_times": {"this_property": ["Our DFT code, r²SCAN single point with density of states (40 atoms, 5×5×5 k-mesh, 9×9×9 k-mesh for the density of states): 22 min on 16 vCPUs (AMD EPYC)."]}}